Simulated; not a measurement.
{"formula": "Al(TeO3)F", "space_group": "P2_1/c", "property": "lattice thermal conductivity", "of": {"temperature_K": 300}, "method": {"name": "the phonons' Boltzmann equation with three-phonon, four-phonon and isotope scattering, and wave-like tunnelling between branches, on forces from r²SCAN", "program": "The DFT code, phono3py 4.13 and FourPhonon 1.3, with our own scripts for the force constants", "known_error": "In our test of r²SCAN near 300 K on 44 crystals that are bonded in three dimensions, it lay typically 13% above single crystals' measured values and 50% above polycrystals', and one in ten was off by a factor of 2."}, "notes": ["The crystal is taken as perfectly ordered, and any mixing of its elements on one kind of site, as in a solid solution, would usually lower the conductivity, and greatly if their masses differ widely.", "The conductivity is a mean over directions, for the perfect lattice as it is at 0 K, whether or not that survives to this temperature.", "The force constants were fitted to the forces in 70 randomly displaced supercells, with Born charges found by perturbation theory with r²SCAN.", "The strongest bonds set the cubic forces' share, which says little of a loosely held atom.", "The carriers' medians are weighted by the heat that each mode carries, and that of the free path needn't be the product of the other two. These medians follow whichever modes still carry the heat, so more scattering can raise them.", "Branches are counted from the lowest at each wavevector.", "The phonons' mesh has 243 wavevectors, and a listed mode's share of the heat is that of all its equivalent wavevectors together. The modes nearest Γ also stand for the longer waves that the mesh misses, so their shares, and those of the lowest frequencies, depend on the mesh.", "Tunnelling between branches is in the conductivity, and is left out of the shares of the heat and of the medians.", "An element's sites are numbered in the order in which the structure lists them.", "Wavevectors q are in the reciprocal axes of the conventional cell.", "The values leave out spin–orbit coupling.", "The remaining notes are on the crystal's structure and ground state.", "The gap in r²SCAN is typically 20 to 30% too narrow, by our tests.", "With spin–orbit coupling a gap in r²SCAN is usually too narrow, so it needn't be nearer the real one than the gap without."], "values": {"conductivity_W_per_m_K": 9.1, "conductivity_by_axis_W_per_m_K": {"a": 8.6, "b": 9.2, "c": 9.2}, "principal_conductivities_W_per_m_K": [8.4, 9.2, 9.8], "isotopically_pure_conductivity_W_per_m_K": 9.3, "conductivity_in_100_nm_grains_W_per_m_K": 5.6, "conductivity_by_axis_within_one_100_nm_grain_W_per_m_K": {"a": 5.4, "b": 5.5, "c": 5.6}, "frequency_below_which_heat_is_carried_in_100_nm_grains_cm-1": {"50%": 88, "90%": 289}, "percent_of_heat_by_the_lowest_three_branches_in_100_nm_grains": 50, "lattice_thermal_diffusivity_mm2_per_s": 3.7, "isochoric_heat_capacity_MJ_per_m3_K": 2.49, "heat_carriers": {"median_free_path_nm": 55, "median_speed_km_per_s": 2.9, "median_lifetime_ps": 17, "percent_of_heat_capacity_that_carries_half_the_heat": 0.9}, "frequency_below_which_heat_is_carried_cm-1": {"50%": 64, "90%": 224}, "percent_of_heat_by_frequency_cm-1": {"0 to 50": 38, "50 to 100": 37, "100 to 150": 9, "150 to 200": 4, "200 to 250": 3, "250 to 300": 3, "300 to 350": 2, "over 350": 3}, "percent_of_heat_by_branch": {"1": 24, "2": 25, "3": 17, "4": 5, "5": 6, "6": 2, "7 to 72": 21}, "modes_that_carry_the_most_heat": [{"branch": 3, "at": "q = (0, 1/9, 0)", "equivalent_wavevectors": 2, "frequency_cm-1": 40, "speed_km_per_s": 4.8, "lifetime_ps": 70, "percent_of_heat": 3.7}, {"branch": 2, "at": "q = (1/9, 0, 0)", "equivalent_wavevectors": 2, "frequency_cm-1": 27, "speed_km_per_s": 3.6, "lifetime_ps": 100, "percent_of_heat": 2.9}, {"branch": 2, "at": "q = (0, 1/9, 0)", "equivalent_wavevectors": 2, "frequency_cm-1": 28, "speed_km_per_s": 3.6, "lifetime_ps": 92, "percent_of_heat": 2.7}, {"branch": 1, "at": "q = (1/9, 1/9, 0)", "equivalent_wavevectors": 4, "frequency_cm-1": 31, "speed_km_per_s": 2.8, "lifetime_ps": 83, "percent_of_heat": 2.6}, {"branch": 3, "at": "q = (1/9, 0, 0)", "equivalent_wavevectors": 2, "frequency_cm-1": 40, "speed_km_per_s": 5.6, "lifetime_ps": 36, "percent_of_heat": 2.5}, {"branch": 1, "at": "q = (0, 0, 1/3)", "equivalent_wavevectors": 2, "frequency_cm-1": 34, "speed_km_per_s": 3.5, "lifetime_ps": 65, "percent_of_heat": 2.4}, {"branch": 2, "at": "q = (1/9, 1/9, 0)", "equivalent_wavevectors": 4, "frequency_cm-1": 38, "speed_km_per_s": 3.3, "lifetime_ps": 50, "percent_of_heat": 2.2}, {"branch": 3, "at": "q = (1/9, 1/9, 0)", "equivalent_wavevectors": 4, "frequency_cm-1": 58, "speed_km_per_s": 5.1, "lifetime_ps": 21, "percent_of_heat": 2.1}], "heat_capacity_weighted_anharmonic_linewidth_percent_of_frequency": 1.2, "cubic_forces_at_classical_thermal_displacements_percent_of_harmonic": 13, "four_phonon_percent_of_heat_carrying_phonons_scattering": 3, "tunnelling_percent_of_conductivity": 5}, "structure": {"cell": {"a": 5.051, "b": 4.874, "c": 12.365, "beta": 106.39}, "sites": [["Al", "4e", 0.1043, 0.2466, 0.0669], ["Te", "4e", 0.3225, 0.1925, 0.8316], ["O", "4e", 0.0752, 0.0758, 0.696], ["O", "4e", 0.1102, 0.0627, 0.9296], ["O", "4e", 0.4507, 0.1245, 0.1504], ["F", "4e", 0.226, 0.5596, 0.0105]], "relaxed_in": "r²SCAN", "starting_structure": "a guess, made by putting other elements into another crystal's structure, and relaxing or resizing it with learned potentials"}, "ground_state": {"method": "r²SCAN", "program": "dft", "energy_above_hull_meV_per_atom": 0, "magnetic_order": "none"}, "notes_on_the_results": {"notes": ["The direction of the lowest principal value lies 25° from a.", "The conductivity would be 3% higher without four-phonon scattering, and unchanged in the relaxation-time approximation.", "Our own correction for the longest sound waves, which phono3py's mesh samples poorly, gives 15% of the conductivity.", "The grains' walls are taken to scatter every phonon. The conductivity in grains includes 0.43 W/(m K) of tunnelling, which was calculated again with the walls' scattering added to the modes' widths. The values by axis within one grain include tunnelling.", "Tunnelling isn't calculated again for the mean values without four-phonon scattering and with one isotope of each element, but is held at 0.43 W/(m K).", "By the fitted force constants, the lowest optical mode at Γ is 85 cm⁻¹, moving the atoms mostly along b, with 56% of its kinetic energy on Te, 20% on O (11% on O3), 14% on Al and 10% on F; and the lowest mode of the waves that double the cell, at q = (0, 0, 1/2), is 49 cm⁻¹, moving the atoms mostly along b, with 62% of its kinetic energy on Te, 20% on O and 11% on Al. A mode can be low because its atoms are heavy, so these shares needn't show which atom is held most loosely.", "A separate calculation of its harmonic spectrum, by frozen waves, found no imaginary mode at its own wavevectors."]}, "run_times": {"this_property": ["Drawing of randomly displaced supercells: 2 s on 4 vCPUs (AMD EPYC).", "r²SCAN single point, 54 runs: from 6 s (96 atoms, 3 k-points) to 34 s (120 atoms, 2×2×2 k-mesh) on 16 vCPUs (AMD EPYC), summing to 12 min.", "r²SCAN single point, 20 runs: from 14 s (72 atoms, 3 k-points) to 20 s (96 atoms, 2 k-points) on 4 vCPUs (AMD EPYC), summing to 5.9 min.", "r²SCAN DFPT permittivity and Born charges with their ground state (24 atoms, 32 k-points, further k-points of its own for the field's response): 16 s on 16 vCPUs (AMD EPYC).", "phono3py and FourPhonon, phonon Boltzmann transport with three-phonon scattering and randomly sampled four-phonon processes, after a fit of force constants to given forces (24 atoms, 243 three-phonon q-points): 5.9 min on 16 vCPUs (AMD EPYC).", "Together these used 5.1 vCPU-hours."]}}